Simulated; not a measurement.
{"series": "Wet etching by HO₂⁻, as an oxidant, with 1 further water molecule: M(OH)₂ with two M′H₃ groups, one of which leaves", "what_changes": "the elements M and M′", "about": "These values are gathered from the members' own records, and the series may have further members that aren't given here. A pair of members is compared in the methods that have both. The methods disagree on it if two put it in opposite orders, each by more than any stated margin, and it's otherwise too close to tell if one is within that margin. Signs are counted likewise. A percentage is null where the mean size is within the margin. Agreement between methods doesn't show that they're right.", "quantities": [{"quantity": "the free-energy barrier at 25 °C, in kJ/mol, as the largest rise from the separate reactants, their complex or an intermediate", "methods_and_checks": ["Each cluster is a free molecule, whose name gives the bond that breaks after a dash, or as atoms 1 and 2 of its SMILES, and one step's rate isn't a film's etch rate. The functionals' values are def2-TZVPD single points by PySCF 2.15.1, in SMD water unless another continuum is named, on B3LYP-D4's structures, which a learned potential proposed, and with B3LYP-D4's vibrations. Any CCSD(T) is Psi4 1.11's DLPNO, with MP2's correction to the basis limit and ωB97M-V's solvation. The separate reactants are the cluster alone, and the etchant with its waters, each at 1 mol/L but for water, which is pure. Every method's barrier is along the path whose top is the lowest found by ωB97M-V, though it may start from a minimum beside that path, and every method's highest free energy is on that same path, which needn't be the lowest by the other methods. These calculations missed their check against measurements. ωB97M-V's barriers are 13 kJ/mol (17%) off on average for molecules in water, and order 49 of 53 clearly different pairs rightly, but its differences are about as far off as the measured ones are large. Against films' etch rates it's 27 kJ/mol (30%) off for Si, Ge and their compounds, and 44 (54%) too low for metals' oxides. It orders only 24 of 35 clear pairs of films rightly, and wrongly makes nitride faster than silica in dilute HF, and Ge slower than Si in H₂O₂.", "The continuum alone hydrates a small ion too weakly, so with few waters the separate reactants lie too high, by tens of kJ/mol where there are none, and the levels above them are too low. The barrier can still be much higher, with so little water to carry a proton or hydrate the group that leaves.", "In our oxidations by peroxides, ωB97M-V is on average 14 kJ/mol (about 12% of the barrier) above CCSD(T) at 100 highest saddles whose O–O is over 1.7 Å, by up to 49, but on average level with it at 292 shorter ones. So a barrier with a long O–O is probably too high, and its choice between two mechanisms with unlike O–O lengths is unreliable.", "The products' complex is the lowest oxidised form that was found, which may lie further steps beyond the last saddle."], "members": [{"member": "Si(SiH₃)(OH)₂–SiH₃", "note": "Oxidation in several steps. Its record lists a doubt.", "ωB97M-V": 22.6, "LC-ωPBE-D3(BJ)": 38.7, "CCSD(T)": 29.4, "ωB97M-V in C-PCM": 20.1}, {"member": "Si(GeH₃)(OH)₂–GeH₃", "note": "Oxidation in several steps.", "ωB97M-V": 29.4, "PBE0-D3(BJ)": 35.2, "r²SCAN-D4": 30.8, "LC-ωPBE-D3(BJ)": 35.3, "ωB97M-V in C-PCM": 20.9}, {"member": "Ge(SiH₃)(OH)₂–SiH₃", "note": "Oxidation in several steps.", "ωB97M-V": 38.1, "PBE0-D3(BJ)": 31.2, "r²SCAN-D4": 20.4, "CCSD(T)": 32.5, "ωB97M-V in C-PCM": 44.2}]}, {"quantity": "the path's highest free energy above the separate reactants at 25 °C, in kJ/mol", "methods_and_checks": ["Each cluster is a free molecule, whose name gives the bond that breaks after a dash, or as atoms 1 and 2 of its SMILES, and one step's rate isn't a film's etch rate. The functionals' values are def2-TZVPD single points by PySCF 2.15.1, in SMD water unless another continuum is named, on B3LYP-D4's structures, which a learned potential proposed, and with B3LYP-D4's vibrations. Any CCSD(T) is Psi4 1.11's DLPNO, with MP2's correction to the basis limit and ωB97M-V's solvation. The separate reactants are the cluster alone, and the etchant with its waters, each at 1 mol/L but for water, which is pure. Every method's barrier is along the path whose top is the lowest found by ωB97M-V, though it may start from a minimum beside that path, and every method's highest free energy is on that same path, which needn't be the lowest by the other methods. These calculations missed their check against measurements. ωB97M-V's barriers are 13 kJ/mol (17%) off on average for molecules in water, and order 49 of 53 clearly different pairs rightly, but its differences are about as far off as the measured ones are large. Against films' etch rates it's 27 kJ/mol (30%) off for Si, Ge and their compounds, and 44 (54%) too low for metals' oxides. It orders only 24 of 35 clear pairs of films rightly, and wrongly makes nitride faster than silica in dilute HF, and Ge slower than Si in H₂O₂.", "The continuum alone hydrates a small ion too weakly, so with few waters the separate reactants lie too high, by tens of kJ/mol where there are none, and the levels above them are too low. The barrier can still be much higher, with so little water to carry a proton or hydrate the group that leaves.", "In our oxidations by peroxides, ωB97M-V is on average 14 kJ/mol (about 12% of the barrier) above CCSD(T) at 100 highest saddles whose O–O is over 1.7 Å, by up to 49, but on average level with it at 292 shorter ones. So a barrier with a long O–O is probably too high, and its choice between two mechanisms with unlike O–O lengths is unreliable.", "The products' complex is the lowest oxidised form that was found, which may lie further steps beyond the last saddle."], "members": [{"member": "Si(SiH₃)(OH)₂–SiH₃", "ωB97M-V": 12.1, "LC-ωPBE-D3(BJ)": 32.0, "CCSD(T)": 15.8, "ωB97M-V in C-PCM": -1.6}, {"member": "Si(GeH₃)(OH)₂–GeH₃", "ωB97M-V": 17.2, "PBE0-D3(BJ)": 19.2, "r²SCAN-D4": 9.1, "LC-ωPBE-D3(BJ)": 27.2, "ωB97M-V in C-PCM": -6.8}, {"member": "Ge(SiH₃)(OH)₂–SiH₃", "ωB97M-V": 13.4, "r²SCAN-D4": 7.8, "CCSD(T)": 15.6, "ωB97M-V in C-PCM": -2.7}]}]}